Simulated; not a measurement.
{"formula": "Pt6GaSi", "space_group": "I-42m", "property": "orbital make-up of the electronic states", "method": {"name": "r²SCAN, with Löwdin's projections of the states", "program": "our DFT code", "known_error": "In our tests on 61 crystals, our DFT code and VASP agreed within 0.05 eV on a centre and 1 point on a share nine times in ten, but another choice of orbitals often changes a share by 10 to 60% of itself, and typically moves a centre by 0.1 eV, or by 0.3 for an early metal's d and 0.7 for a metal's p."}, "notes": ["Our DFT code projects the states on free atoms' orbitals, made orthogonal by Löwdin's method, and our own script averages over energy, so counts and shares are approximate.", "A shell's centre is the mean energy of the middle 80% of its filled states, over all its element's atoms, and its marks are the means around their 10% and 90% points. Its count includes its share of the bonds, so a formally empty shell has one too.", "Energies are from the Fermi level, and states are counted down to −12 eV, or −17 for Ga 4s, Ga 4p and Si 3p. A shell may have gaps between its marks, so its centre is a mean and needn't be a level. Weight in a distant band can pull a mark far out, and the centre too.", "Densities of states are of both spins, and are converged to about 5%, except beside narrow peaks and in dips. Those at the Fermi level are averaged over about 0.1 eV, so beside a steep edge they take in its tail.", "The rest of the states lies in shells that aren't named, such as most elements' outer s, or in no orbital, as between the atoms. Most metals' empty p shells aren't projected on, so their neighbours' counts and shares take in part of that weight.", "These states are calculated without spin–orbit coupling, which would split Pt 5d."], "values": {"filled_shells": {"Pt 5d": {"electrons_per_atom": 9.0, "centre_eV": -3.58, "lower_mark_eV": -6.2, "upper_mark_eV": -1.0}, "Ga 4s": {"electrons_per_atom": 1.2, "centre_eV": -7.58, "lower_mark_eV": -9.5, "upper_mark_eV": -1.5}, "Ga 4p": {"electrons_per_atom": 2.2, "centre_eV": -5.01, "lower_mark_eV": -7.9, "upper_mark_eV": -1.8}, "Si 3p": {"electrons_per_atom": 2.6, "centre_eV": -5.61, "lower_mark_eV": -7.9, "upper_mark_eV": -2.1}}, "states_at_the_fermi_level_per_eV_per_atom": 0.54, "mean_states_per_eV_per_atom_in_ranges_from_the_fermi_level": {"−1.5 to 0 eV": 0.81, "−0.3 to 0 eV": 0.66, "0 to 0.3 eV": 0.36, "0 to 1.5 eV": 0.32}, "shares_at_the_fermi_level_percent": {"Pt 5d": 86, "Ga 4s": 2, "Ga 4p": 2, "Si 3p": 2, "the rest": 8}, "states_at_the_fermi_level_per_eV_per_atom_of_its_element": {"Pt 5d": 0.62, "Ga 4s": 0.1, "Ga 4p": 0.092, "Si 3p": 0.087}}, "structure": {"cell": {"a": 5.479, "c": 7.927}, "sites": [["Pt", "4c", 0, 0.5, 0], ["Pt", "8i", 0.1891, 0.1891, 0.2601], ["Ga", "2a", 0, 0, 0], ["Si", "2b", 0, 0, 0.5]], "relaxed_in": "r²SCAN", "starting_structure": "a guess, made by putting other elements into another crystal's structure, and relaxing or resizing it with learned potentials"}, "ground_state": {"method": "r²SCAN", "program": "our DFT code", "energy_above_hull_meV_per_atom": 44, "magnetic_order": "none"}, "notes_on_the_results": {"notes": ["Within 1.5 eV of the Fermi level the density of states, per eV and atom and averaged over about 0.1 eV, is highest (1.28) at −1.45 eV. Within 1.5 eV of the Fermi level it is lowest (0.14) at +0.45 eV."]}, "run_times": {"this_property": ["Our DFT code, r²SCAN single point with density of states (8 atoms, 9×9×9 k-mesh, 17×17×17 k-mesh for the density of states): 30 s on 16 vCPUs (AMD EPYC)."]}}